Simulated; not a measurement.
{"formula": "Y10Ge3Te3", "space_group": "P-62m", "property": "orbital make-up of the electronic states", "method": {"name": "r²SCAN, with Löwdin's projections of the states", "program": "our DFT code", "known_error": "In our tests on 61 crystals, our DFT code and VASP agreed within 0.05 eV on a centre and 1 point on a share nine times in ten, but another choice of orbitals often changes a share by 10 to 60% of itself, and typically moves a centre by 0.1 eV, or by 0.3 for an early metal's d and 0.7 for a metal's p."}, "notes": ["Our DFT code projects the states on free atoms' orbitals, made orthogonal by Löwdin's method, and our own script averages over energy, so counts and shares are approximate.", "A shell's centre is the mean energy of the middle 80% of its filled states, over all its element's atoms, and its marks are the means around their 10% and 90% points. Its count includes its share of the bonds, so a formally empty shell has one too.", "Energies are from the Fermi level, and states are counted down to −17 eV. A shell may have gaps between its marks, so its centre is a mean and needn't be a level. Weight in a distant band can pull a mark far out, and the centre too.", "Densities of states are of both spins, and are converged to about 5%, except beside narrow peaks and in dips. Those at the Fermi level are averaged over about 0.1 eV, so beside a steep edge they take in its tail.", "The rest of the states lies in shells that aren't named, such as most elements' outer s, or in no orbital, as between the atoms. Most metals' empty p shells aren't projected on, so their neighbours' counts and shares take in part of that weight.", "The d shell of Y is wide enough to take in part of the neighbours' states, so its weight in the filled states and at the Fermi level can be too high.", "These states are calculated without spin–orbit coupling, which would split Te 5p."], "caution": "The crystal's structure or ground state is in some doubt; see the notes after the results.", "values": {"filled_shells": {"Y 4d": {"electrons_per_atom": 2.2, "centre_eV": -2.02, "lower_mark_eV": -6.7, "upper_mark_eV": -0.3}, "Ge 4s": {"electrons_per_atom": 1.4, "centre_eV": -8.56, "lower_mark_eV": -8.8, "upper_mark_eV": -7.1}, "Ge 4p": {"electrons_per_atom": 3.2, "centre_eV": -2.2, "lower_mark_eV": -3.9, "upper_mark_eV": -1.5}, "Te 5s": {"electrons_per_atom": 1.6, "centre_eV": -12.94, "lower_mark_eV": -13.1, "upper_mark_eV": -12.0}, "Te 5p": {"electrons_per_atom": 4.3, "centre_eV": -4.79, "lower_mark_eV": -5.6, "upper_mark_eV": -3.3}}, "states_at_the_fermi_level_per_eV_per_atom": 0.54, "mean_states_per_eV_per_atom_in_ranges_from_the_fermi_level": {"−1.5 to 0 eV": 0.51, "−0.3 to 0 eV": 0.47, "0 to 0.3 eV": 0.66, "0 to 1.5 eV": 0.77}, "shares_at_the_fermi_level_percent": {"Y 4d": 87, "Ge 4p": 3, "Te 5p": 2, "the rest": 7}, "states_at_the_fermi_level_per_eV_per_atom_of_its_element": {"Y 4d": 0.75, "Ge 4s": 0.006, "Ge 4p": 0.093, "Te 5s": 0.009, "Te 5p": 0.06}}, "structure": {"cell": {"a": 8.786, "c": 6.249}, "sites": [["Y", "3f", 0.2482, 0, 0], ["Y", "3g", 0.7508, 0, 0.5], ["Y", "4h", "1/3", "2/3", 0.2425], ["Ge", "3f", 0.6146, 0, 0], ["Te", "3g", 0.3896, 0, 0.5]], "relaxed_in": "r²SCAN", "starting_structure": "a guess, made by putting other elements into a known structure and scaling its cell"}, "ground_state": {"method": "r²SCAN", "program": "our DFT code", "energy_above_hull_meV_per_atom": 78, "magnetic_order": "ferromagnetic"}, "notes_on_the_results": {"notes": ["Within 1.5 eV of the Fermi level the density of states, per eV and atom and averaged over about 0.1 eV, is highest (1.06) at +0.90 eV. Within 1.5 eV of the Fermi level it is lowest (0.088) at −1.40 eV.", "The remaining notes are on the crystal's structure and ground state.", "DFT often gives a metal weak moments that the real one lacks, so this one's may not be real."]}, "run_times": {"this_property": ["Our DFT code, r²SCAN single point with density of states, 2 runs (16 atoms, 891-point k-mesh for the density of states, spin-polarised): 4.2 min (150 k-points) and 4.3 min (441 k-points) on 16 vCPUs (Intel Xeon)."]}}